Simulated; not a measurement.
{"formula": "LuY15O24", "space_group": "C2", "property": "phonon spectrum", "method": {"name": "harmonic phonons by finite displacements in r²SCAN", "program": "The DFT code for the forces and phonopy 4.13 for the interpolation, with our own scripts for the force constants and sums", "known_error": "In our tests of r²SCAN on insulators without moments, the highest optical frequency at Γ, without any longitudinal shift, was typically 1.3% from the measured one (91 crystals) and the entropy at 298 K 1.2% (62), with nine in ten within about 6 and 4%, but one soft polar mode was 30% too low."}, "notes": ["The force constants are from frozen waves at 6 distinct wavevectors, on a superlattice that is at least 18 Å across.", "The LO–TO splitting is from Born charges and ε∞ found by perturbation theory with r²SCAN.", "The optical frequencies at Γ are without the shift of the longitudinal modes.", "The sums over the modes are given whether or not the crystal survives to each temperature, and leave out anharmonicity and thermal expansion.", "An instability between the calculated wavevectors could be missed, as could a weak one to a uniform strain.", "The Debye temperature is that of a Debye spectrum with the same mean frequency, and can lie far from the usual one, which rests on the sound waves.", "The dispersion's lines are in the reciprocal axes of the conventional cell, and run from Γ up to the wave that doubles the primitive cell. A point with * is interpolated, which is least sure for the lowest branches, and can make a real mode imaginary. At ζ = 0 the longitudinal modes have their shift for that direction. Only the lowest and the highest modes are listed, and … stands for the rest.", "Wavevectors q are in the reciprocal axes of the conventional cell.", "The remaining notes are on the crystal's structure and ground state.", "The gap in r²SCAN is typically 20 to 30% too narrow, by our tests."], "values": {"has_imaginary_modes": false, "highest_frequency_cm-1": 621, "optical_frequencies_at_gamma_cm-1": [108, 110, 115, 117, 118, 120, 124, 128, 129, 131, 133, 135, 151, 153, 153, 155, 160, 165, 168, 168, 172, 177, 179, 180, 181, 188, 188, 193, 194, 194, 221, 224, 231, 233, 234, 236, 236, 237, 239, 239, 240, 241, 285, 292, 292, 294, 295, 295, 308, 311, 313, 314, 315, 316, 318, 319, 321, 322, 324, 325, 327, 328, 328, 346, 346, 347, 348, 348, 348, 353, 355, 357, 361, 361, 363, 374, 378, 378, 378, 380, 390, 393, 395, 396, 396, 408, 410, 410, 422, 433, 433, 434, 438, 452, 453, 455, 462, 464, 464, 480, 480, 482, 512, 528, 531, 531, 556, 558, 558, 564, 569, 571, 585, 586, 592, 593, 594], "highest_longitudinal_frequency_at_gamma_cm-1": 621, "frequencies_at_zone_boundary_cm-1": {"q = (1/2, 1/2, 1/2)": [67, 71, 81, 86, 97, 104, 117, 118, 122, 123, 125, 129, 132, 132, 138, 141, 144, 151, 153, 155, 158, 161, 162, 165, 166, 172, 173, 176, 187, 188, 193, 194, 206, 213, 218, 220, 226, 229, 243, 248, 253, 257, 264, 265, 267, 270, 274, 274, 286, 290, 296, 297, 301, 301, 305, 307, 310, 311, 320, 322, 323, 325, 327, 329, 335, 335, 344, 344, 351, 352, 354, 355, 358, 359, 370, 371, 371, 374, 376, 376, 384, 385, 390, 391, 395, 395, 400, 401, 403, 405, 412, 414, 437, 438, 449, 450, 458, 458, 463, 463, 473, 474, 476, 478, 521, 522, 533, 535, 549, 550, 562, 562, 571, 572, 577, 579, 595, 597, 607, 610], "q = (0, 0, 1/2)": [67, 70, 82, 86, 100, 104, 115, 118, 119, 123, 124, 129, 130, 137, 138, 140, 144, 153, 154, 157, 158, 159, 162, 163, 171, 171, 175, 175, 180, 182, 192, 194, 210, 214, 222, 224, 227, 228, 243, 246, 251, 257, 263, 268, 269, 269, 272, 274, 289, 290, 293, 298, 302, 302, 304, 307, 309, 309, 320, 320, 324, 325, 329, 330, 336, 336, 342, 344, 350, 351, 355, 355, 356, 358, 369, 369, 373, 373, 376, 376, 382, 383, 388, 390, 395, 397, 402, 402, 404, 405, 413, 414, 438, 438, 449, 451, 458, 458, 461, 464, 473, 475, 476, 477, 521, 522, 533, 535, 548, 551, 561, 562, 571, 572, 577, 578, 595, 596, 609, 610], "q = (1/2, 1/2, 0)": [67, 71, 81, 86, 99, 104, 115, 118, 120, 122, 124, 130, 133, 135, 137, 138, 147, 153, 154, 155, 159, 161, 162, 164, 167, 170, 174, 176, 185, 186, 191, 195, 208, 214, 218, 223, 224, 229, 243, 249, 251, 255, 263, 265, 268, 270, 272, 276, 285, 289, 297, 299, 301, 303, 305, 307, 309, 309, 319, 320, 324, 325, 328, 330, 335, 337, 345, 345, 350, 352, 354, 355, 357, 358, 368, 370, 372, 373, 375, 377, 384, 385, 389, 390, 395, 395, 400, 402, 404, 405, 413, 415, 438, 438, 450, 451, 457, 458, 462, 462, 473, 475, 476, 478, 521, 522, 533, 535, 548, 549, 562, 563, 570, 571, 577, 578, 596, 598, 607, 609], "q = (1, 0, 1/2)": [67, 71, 81, 85, 99, 104, 112, 116, 117, 122, 123, 130, 134, 137, 140, 141, 146, 149, 151, 157, 161, 161, 163, 165, 171, 172, 176, 177, 182, 185, 192, 193, 207, 209, 218, 225, 228, 229, 242, 248, 253, 257, 258, 264, 267, 269, 276, 276, 288, 291, 294, 296, 300, 304, 306, 308, 310, 311, 317, 319, 324, 324, 327, 328, 335, 336, 344, 345, 351, 352, 354, 354, 358, 360, 369, 370, 372, 374, 376, 376, 384, 385, 390, 390, 394, 394, 401, 403, 405, 406, 413, 413, 436, 438, 450, 450, 459, 459, 461, 462, 472, 475, 477, 477, 521, 522, 534, 535, 547, 549, 561, 562, 571, 572, 576, 579, 596, 597, 608, 609], "q = (1, 0, 0)": [93, 94, 95, 100, 101, 107, 109, 111, 112, 113, 117, 118, 121, 122, 123, 135, 137, 138, 141, 141, 168, 170, 171, 174, 177, 184, 186, 186, 193, 194, 194, 196, 198, 208, 223, 226, 231, 231, 234, 238, 246, 254, 259, 262, 269, 272, 274, 276, 279, 285, 287, 289, 291, 292, 303, 306, 308, 311, 313, 315, 323, 325, 325, 328, 328, 336, 337, 343, 345, 346, 357, 357, 359, 368, 369, 371, 372, 372, 373, 380, 385, 388, 389, 391, 392, 393, 405, 407, 407, 421, 422, 423, 425, 435, 444, 446, 464, 464, 466, 471, 472, 473, 474, 478, 514, 515, 516, 554, 555, 555, 557, 563, 564, 564, 585, 588, 590, 609, 611, 612]}, "dispersion_cm-1": {"(ζ, 0, 0)": {"ζ = 0": [0, 0, 0, 108, 110, 115, 117, 118, 120, 125, 128, 129, 131, 133, 135, 151, 153, "…", 586, 592, 593, 594, 620], "ζ = 1/2*": [56, 58, 96, 102, 106, 109, 109, 114, 119, 121, 124, 127, 130, 131, 133, "…", 587, 590, 600, 605, 615], "ζ = 1": [93, 94, 95, 101, 101, 107, 109, 111, 112, 113, 117, 118, 121, 122, 123, "…", 588, 590, 609, 611, 612]}, "(0, ζ, 0)": {"ζ = 0": [0, 0, 0, 108, 110, 115, 117, 118, 120, 125, 128, 129, 131, 133, 135, 151, 153, "…", 586, 592, 593, 594, 619], "ζ = 1/2*": [56, 58, 96, 104, 105, 109, 111, 114, 114, 120, 121, 126, 127, 131, 134, "…", 588, 588, 601, 605, 614], "ζ = 1": [93, 94, 95, 101, 101, 107, 109, 111, 112, 113, 117, 118, 121, 122, 123, "…", 588, 590, 609, 611, 612]}, "(0, 0, ζ)": {"ζ = 0": [0, 0, 0, 108, 110, 115, 117, 118, 120, 125, 128, 129, 131, 133, 135, 151, 153, "…", 586, 592, 593, 594, 620], "ζ = 1/4*": [37, 42, 72, 96, 106, 109, 112, 115, 123, 125, 128, 132, 136, 137, 141, "…", 582, 593, 597, 600, 617], "ζ = 1/2": [67, 70, 82, 86, 100, 105, 115, 118, 119, 123, 124, 129, 130, 137, 138, "…", 578, 595, 596, 609, 610]}}, "density_of_states": {"bin_width_cm-1": 40, "percent_of_modes": [0, 2, 6, 10, 9, 6, 7, 10, 11, 11, 6, 8, 1, 5, 6, 2]}, "mean_frequency_cm-1": 320, "mean_frequency_by_element_cm-1": {"Lu": 139, "Y": 199, "O": 403}, "debye_temperature_of_the_mean_frequency_K": 614, "widest_gap_cm-1": 30, "branch_groups": [{"branches": 104, "range_cm-1": [0, 482], "kinetic_energy_percent": {"O": 55, "Y": 42}}, {"branches": 16, "range_cm-1": [512, 621], "kinetic_energy_percent": {"O": 95}}], "zero_point_energy_meV_per_atom": 59.5, "vibrational_free_energy_meV_per_atom": {"50 K": 59, "100 K": 58, "200 K": 49, "298 K": 33, "600 K": -56, "1000 K": -230}, "vibrational_entropy_J_per_K_mol_atoms": {"50 K": 0.9, "100 K": 4.2, "200 K": 12.6, "298 K": 19.9, "600 K": 35.4, "1000 K": 47.6}, "isochoric_heat_capacity_J_per_K_mol_atoms": {"50 K": 2.4, "100 K": 7.9, "200 K": 16.2, "298 K": 20.1, "600 K": 23.6, "1000 K": 24.4}, "isochoric_specific_heat_at_298_K_J_per_g_K": 0.425, "mean_on_site_force_constant_N_per_m": {"Lu": 250, "Y": 249, "O": 165}, "rms_displacement_along_one_axis_at_298_K_Å": {"Lu": 0.061, "Y": 0.063, "O": 0.075}, "rms_displacement_along_one_axis_at_0_K_Å": {"Lu": 0.029, "Y": 0.034, "O": 0.054}, "rms_displacement_by_axis_at_298_K_Å": {"Lu": {"a": 0.06, "b": 0.061, "c": 0.061}, "Y": {"a": 0.063, "b": 0.063, "c": 0.063}, "O": {"a": 0.075, "b": 0.075, "c": 0.075}}}, "structure": {"cell": {"a": 14.973, "b": 10.594, "c": 10.593, "beta": 134.95}, "sites": [["Lu", "2a", 0, 0.0005, 0], ["Y", "2a", 0, 0.4996, 0], ["Y", "2b", 0, 0.4345, 0.5], ["Y", "2b", 0, 0.9348, 0.5], ["Y", "4c", 0.0001, 0.2166, 0.2495], ["Y", "4c", 0.0008, 0.7181, 0.25], ["Y", "4c", 0.2169, 0.9677, 0.9676], ["Y", "4c", 0.218, 0.467, 0.4684], ["Y", "4c", 0.2496, 0.2166, 0.2816], ["Y", "4c", 0.2494, 0.7179, 0.2168], ["O", "4c", 0.0964, 0.8492, 0.9893], ["O", "4c", 0.0985, 0.0874, 0.7078], ["O", "4c", 0.0985, 0.3469, 0.2077], ["O", "4c", 0.0985, 0.5874, 0.4892], ["O", "4c", 0.1284, 0.0741, 0.2777], ["O", "4c", 0.1302, 0.358, 0.7821], ["O", "4c", 0.1298, 0.5773, 0.9779], ["O", "4c", 0.1301, 0.858, 0.479], ["O", "4c", 0.139, 0.1182, 0.0201], ["O", "4c", 0.1407, 0.315, 0.5203], ["O", "4c", 0.1413, 0.6185, 0.2615], ["O", "4c", 0.1411, 0.8153, 0.7622]], "relaxed_in": "r²SCAN", "starting_structure": "a guess, made by putting other elements into another crystal's structure, and relaxing or resizing it with learned potentials"}, "ground_state": {"method": "r²SCAN", "program": "dft", "energy_above_hull_meV_per_atom": 1, "magnetic_order": "none"}, "notes_on_the_results": {"notes": ["The zone's boundary is listed only where a wave doubles the cell. The softest mode there has 61% of its kinetic energy on Y, 24% on Lu and 15% on O."]}, "run_times": {"this_property": ["r²SCAN single point, 547 runs: from 14 s (40 atoms, 32 k-points) to 2.6 min (80 atoms, 16 k-points) on 16 vCPUs, summing to 6.1 h.", "r²SCAN DFPT permittivity and Born charges with their ground state (40 atoms, 24 k-points, further k-points of its own for the field's response): 41 s on 16 vCPUs (AMD EPYC).", "phonopy, phonon spectrum and thermal properties from given force constants (40 atoms): 16 s on 4 vCPUs (AMD EPYC).", "phonopy, phonon density of states from given force constants (40 atoms): 6 s on 4 vCPUs (AMD EPYC).", "phonopy, phonon dispersion from given force constants (40 atoms): 2 s on 4 vCPUs (AMD EPYC).", "Together these used 97 vCPU-hours."]}}